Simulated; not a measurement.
{"series": "Pairs of a vacancy of Si with a defect on a site of O in zircon-type ZrSiO4, at the charge -3", "what_changes": "the partner", "about": "These values are gathered from the members' own records, and the series may have further members that aren't given here. A pair of members is compared in the methods that have both. The methods disagree on it if two put it in opposite orders, each by more than any stated margin, and it's otherwise too close to tell if one is within that margin. Signs are counted likewise. A percentage is null where the mean size is within the margin. Agreement between methods doesn't show that they're right.", "quantities": [{"quantity": "the relaxation volume with the Fermi level tied to the valence band's edge, in Å³", "methods_and_checks": ["Plane-wave PAW DFT, from supercells' stresses, with each method on its own lattice. Against measurements, and as a share of their mean size, HSE06 missed the volumes of 12 dopants in Si, Ge, GaAs and diamond by 20% on average, the pressure shifts of 16 levels in Si, Ge, GaAs and InP by 19%, and the traceless dipoles of 6 defects in Si and diamond by 26%, with every clear sign right. Most of those levels' shifts are largely the band's own. No other host was checked, and so no oxide or nitride."], "members": [{"member": "F on a site of O", "HSE06": 10.4, "DD-r²SCAN": 9.5, "r²SCAN": 9.6}, {"member": "a vacancy of O", "HSE06": 9.5, "DD-r²SCAN": 8.6, "r²SCAN": 8.8}], "agreement": {"margin": 0.7, "all methods": {"on_each_member's_sign": {"agree": 2, "disagree": 0}, "on_each_pair's_order": {"agree": 1, "disagree": 0}}, "DD-r²SCAN against HSE06": {"on_each_member's_sign": {"agree": 2, "disagree": 0}, "on_each_pair's_order": {"agree": 1, "disagree": 0}, "mean_difference": -0.9, "mean_absolute_difference_as_percent_of_the_mean_size": 9.0, "mean_absolute_difference_in_changes_between_members_as_percent_of_their_mean_size": 0.0}, "r²SCAN against HSE06": {"on_each_member's_sign": {"agree": 2, "disagree": 0}, "on_each_pair's_order": {"agree": 1, "disagree": 0}, "mean_difference": -0.75, "mean_absolute_difference_as_percent_of_the_mean_size": 7.5, "mean_absolute_difference_in_changes_between_members_as_percent_of_their_mean_size": 11.1}}}]}